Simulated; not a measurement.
{"series": "Al clusters on Ru(0001)", "what_changes": "the number of atoms", "about": "These values are gathered from the members' own records, and the series may have further members that aren't given here. A pair of members is compared in the methods that have both. The methods disagree on it if two put it in opposite orders, each by more than any stated margin, and it's otherwise too close to tell if one is within that margin. Signs are counted likewise. A percentage is null where the mean size is within the margin. Agreement between methods doesn't show that they're right.", "quantities": [{"quantity": "binding of the last atom, against a lone adatom, in eV", "methods_and_checks": ["Slab DFT in our DFT code, on the lowest flat and heaped clusters that a search with learned potentials and DFT found. Each semilocal method relaxed those, and any hybrid's or VASP's values are single points. A positive binding is a gain. One that breaks or much stretches a bond of the slab counts as reacted, and is used only where no other was found, or where most clusters react. A cluster is heaped if an atom sits on top of others, or stands over 1.2 Å above one and clearly further from the slab, so an upright one counts. Any other is called flat, and can be tilted, puckered or even three-dimensional. Either may be a saddle. This method missed our own marks against measurements. In r²SCAN+rVV10, dimers' binding on metals had a median error of 47% (0.09 eV; always guessing the measured median gives 34%), too strong in 6 of 14, with the right sign in 10 of 11 changes over 0.1 eV. Lone atoms' binding, nearly all on metals, had a median error of 26% (0.53 eV; always guessing the measured median gives 15%), too strong in 21 of 26, with the right sign in 48 of 62 changes over 0.1 eV. Whether the flat cluster of six is the lower gave the observed wetting in 50 of 59 pairs, and wrongly said 'wets' in 9 and 'does not wet' in 0, while guessing that metals alone are wetted gets 50. No nitride, silica or passivated face was among these. The search can miss a form's lowest cluster, and the slab, its mesh or a sheet's cell can be too small. A search of twice the effort from another seed, on 25 random pairs whose surface mostly stays intact, ended over 0.1 eV lower for 8 of 129 structures and as much higher for 1 (by at most 1.2 eV, or 11% of that one's binding against free atoms). It found 6 forms that the first hadn't, and missed 3. With a denser mesh (and a metal one layer thicker) or a wider sheet, the binding per atom of 12 clusters of four against free atoms moved by at most 0.09 eV (2%). Heaped less flat moved by at most 0.11 eV (10% of its mean size), but for one case whose new search missed the lowest heap, by 2.0 eV."], "members": [{"member": "2 atoms", "note": "Its own record lists doubts.", "r²SCAN+rVV10": -0.03, "RPBE": 0.01, "PBEsol": 0.01}, {"member": "3 atoms", "note": "Its own record lists doubts.", "r²SCAN+rVV10": 0.5, "RPBE": 0.48, "PBEsol": 0.51}, {"member": "4 atoms", "note": "Its own record lists doubts.", "r²SCAN+rVV10": 0.13, "RPBE": 0.15, "PBEsol": 0.15}, {"member": "5 atoms", "note": "Its own record lists doubts.", "r²SCAN+rVV10": 0.38, "RPBE": 0.38, "PBEsol": 0.42}, {"member": "6 atoms", "note": "Its own record lists doubts.", "r²SCAN+rVV10": 0.61, "RPBE": 0.61, "PBEsol": 0.61}], "agreement": {"margin": 0.05, "all methods": {"on_each_member's_sign": {"agree": 4, "disagree": 0, "too_close_to_tell": 1}, "on_each_pair's_order": {"agree": 10, "disagree": 0}}, "RPBE against r²SCAN+rVV10": {"on_each_member's_sign": {"agree": 4, "disagree": 0, "too_close_to_tell": 1}, "on_each_pair's_order": {"agree": 10, "disagree": 0}, "mean_difference": 0.008, "mean_absolute_difference_as_percent_of_the_mean_size": 4.8, "mean_absolute_difference_in_changes_between_members_as_percent_of_their_mean_size": 8.5}, "PBEsol against r²SCAN+rVV10": {"on_each_member's_sign": {"agree": 4, "disagree": 0, "too_close_to_tell": 1}, "on_each_pair's_order": {"agree": 10, "disagree": 0}, "mean_difference": 0.022, "mean_absolute_difference_as_percent_of_the_mean_size": 6.7, "mean_absolute_difference_in_changes_between_members_as_percent_of_their_mean_size": 6.7}}}, {"quantity": "energy per atom over the bulk metal, in eV", "methods_and_checks": ["Slab DFT in our DFT code, on the lowest flat and heaped clusters that a search with learned potentials and DFT found. Each semilocal method relaxed those, and any hybrid's or VASP's values are single points. A positive binding is a gain. One that breaks or much stretches a bond of the slab counts as reacted, and is used only where no other was found, or where most clusters react. A cluster is heaped if an atom sits on top of others, or stands over 1.2 Å above one and clearly further from the slab, so an upright one counts. Any other is called flat, and can be tilted, puckered or even three-dimensional. Either may be a saddle. This method missed our own marks against measurements. In r²SCAN+rVV10, dimers' binding on metals had a median error of 47% (0.09 eV; always guessing the measured median gives 34%), too strong in 6 of 14, with the right sign in 10 of 11 changes over 0.1 eV. Lone atoms' binding, nearly all on metals, had a median error of 26% (0.53 eV; always guessing the measured median gives 15%), too strong in 21 of 26, with the right sign in 48 of 62 changes over 0.1 eV. Whether the flat cluster of six is the lower gave the observed wetting in 50 of 59 pairs, and wrongly said 'wets' in 9 and 'does not wet' in 0, while guessing that metals alone are wetted gets 50. No nitride, silica or passivated face was among these. The search can miss a form's lowest cluster, and the slab, its mesh or a sheet's cell can be too small. A search of twice the effort from another seed, on 25 random pairs whose surface mostly stays intact, ended over 0.1 eV lower for 8 of 129 structures and as much higher for 1 (by at most 1.2 eV, or 11% of that one's binding against free atoms). It found 6 forms that the first hadn't, and missed 3. With a denser mesh (and a metal one layer thicker) or a wider sheet, the binding per atom of 12 clusters of four against free atoms moved by at most 0.09 eV (2%). Heaped less flat moved by at most 0.11 eV (10% of its mean size), but for one case whose new search missed the lowest heap, by 2.0 eV."], "members": [{"member": "2 atoms", "note": "Its own record lists doubts.", "r²SCAN+rVV10": -0.75, "RPBE": -0.59, "PBEsol": -0.7}, {"member": "3 atoms", "note": "Its own record lists doubts.", "r²SCAN+rVV10": -0.92, "RPBE": -0.74, "PBEsol": -0.86}, {"member": "4 atoms", "note": "Its own record lists doubts.", "r²SCAN+rVV10": -0.92, "RPBE": -0.74, "PBEsol": -0.86}, {"member": "5 atoms", "note": "Its own record lists doubts.", "r²SCAN+rVV10": -0.96, "RPBE": -0.78, "PBEsol": -0.91}, {"member": "6 atoms", "note": "Its own record lists doubts.", "r²SCAN+rVV10": -1.03, "RPBE": -0.85, "PBEsol": -0.97}], "agreement": {"margin": 0.04, "all methods": {"on_each_member's_sign": {"agree": 5, "disagree": 0}, "on_each_pair's_order": {"agree": 7, "disagree": 0, "too_close_to_tell": 3}}, "RPBE against r²SCAN+rVV10": {"on_each_member's_sign": {"agree": 5, "disagree": 0}, "on_each_pair's_order": {"agree": 7, "disagree": 0, "too_close_to_tell": 3}, "mean_difference": 0.176, "mean_absolute_difference_as_percent_of_the_mean_size": 19.2, "mean_absolute_difference_in_changes_between_members_as_percent_of_their_mean_size": 6.7}, "PBEsol against r²SCAN+rVV10": {"on_each_member's_sign": {"agree": 5, "disagree": 0}, "on_each_pair's_order": {"agree": 7, "disagree": 0, "too_close_to_tell": 3}, "mean_difference": 0.056, "mean_absolute_difference_as_percent_of_the_mean_size": 6.1, "mean_absolute_difference_in_changes_between_members_as_percent_of_their_mean_size": 5.0}}}, {"quantity": "heaped less flat, for the whole cluster (positive if flat is lower), in eV", "methods_and_checks": ["Slab DFT in our DFT code, on the lowest flat and heaped clusters that a search with learned potentials and DFT found. Each semilocal method relaxed those, and any hybrid's or VASP's values are single points. A positive binding is a gain. One that breaks or much stretches a bond of the slab counts as reacted, and is used only where no other was found, or where most clusters react. A cluster is heaped if an atom sits on top of others, or stands over 1.2 Å above one and clearly further from the slab, so an upright one counts. Any other is called flat, and can be tilted, puckered or even three-dimensional. Either may be a saddle. This method missed our own marks against measurements. In r²SCAN+rVV10, dimers' binding on metals had a median error of 47% (0.09 eV; always guessing the measured median gives 34%), too strong in 6 of 14, with the right sign in 10 of 11 changes over 0.1 eV. Lone atoms' binding, nearly all on metals, had a median error of 26% (0.53 eV; always guessing the measured median gives 15%), too strong in 21 of 26, with the right sign in 48 of 62 changes over 0.1 eV. Whether the flat cluster of six is the lower gave the observed wetting in 50 of 59 pairs, and wrongly said 'wets' in 9 and 'does not wet' in 0, while guessing that metals alone are wetted gets 50. No nitride, silica or passivated face was among these. The search can miss a form's lowest cluster, and the slab, its mesh or a sheet's cell can be too small. A search of twice the effort from another seed, on 25 random pairs whose surface mostly stays intact, ended over 0.1 eV lower for 8 of 129 structures and as much higher for 1 (by at most 1.2 eV, or 11% of that one's binding against free atoms). It found 6 forms that the first hadn't, and missed 3. With a denser mesh (and a metal one layer thicker) or a wider sheet, the binding per atom of 12 clusters of four against free atoms moved by at most 0.09 eV (2%). Heaped less flat moved by at most 0.11 eV (10% of its mean size), but for one case whose new search missed the lowest heap, by 2.0 eV."], "members": [{"member": "4 atoms", "note": "Its own record lists doubts.", "r²SCAN+rVV10": 1.71, "RPBE": 1.33, "PBEsol": 1.63}, {"member": "5 atoms", "note": "Its own record lists doubts.", "r²SCAN+rVV10": 1.96, "RPBE": 1.58, "PBEsol": 1.92}], "agreement": {"margin": 0.05, "all methods": {"on_each_member's_sign": {"agree": 2, "disagree": 0}, "on_each_pair's_order": {"agree": 1, "disagree": 0}}, "RPBE against r²SCAN+rVV10": {"on_each_member's_sign": {"agree": 2, "disagree": 0}, "on_each_pair's_order": {"agree": 1, "disagree": 0}, "mean_difference": -0.38, "mean_absolute_difference_as_percent_of_the_mean_size": 20.7, "mean_absolute_difference_in_changes_between_members_as_percent_of_their_mean_size": 0.0}, "PBEsol against r²SCAN+rVV10": {"on_each_member's_sign": {"agree": 2, "disagree": 0}, "on_each_pair's_order": {"agree": 1, "disagree": 0}, "mean_difference": -0.06, "mean_absolute_difference_as_percent_of_the_mean_size": 3.3, "mean_absolute_difference_in_changes_between_members_as_percent_of_their_mean_size": 16.0}}}]}